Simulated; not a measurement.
{"series": "Single impacts of Kr at 25 eV on bare Cu(111), along the normal", "what_changes": "the aim", "about": "These values are gathered from the members' own records, and the series may have further members that aren't given here. A pair of members is compared in the methods that have both. The methods disagree on it if two put it in opposite orders, each by more than any stated margin, and it's otherwise too close to tell if one is within that margin. Signs are counted likewise. A percentage is null where the mean size is within the margin. Agreement between methods doesn't show that they're right.", "quantities": [{"quantity": "the share of its energy that the projectile takes away, in %", "methods_and_checks": ["Each value is from one trajectory of a neutral atom into a slab at rest, by Born–Oppenheimer dynamics in VASP in the functional that is named. In r²SCAN this method passed our check against measured scattering and trapping of noble gases on Pt and W, which doesn't test damage or sputtering. The periodic cells are small, which can change what leaves and the damage. Such cells were tested against much larger ones with Ar, on a learned potential. Where either cell lost an atom off its top, both lost as many in about 70%. The counts of broken bonds differed by 28% of their mean. Bonds are judged by distance."], "members": [{"member": "a point 0.1 Å from the highest Cu atom", "note": "In r²SCAN: The Kr is reflected, and keeps 0.55 eV (2.2% of its energy). Nothing else leaves within 602 fs. No bond is left broken or new. Its own record lists a doubt.", "r²SCAN": 2.2}, {"member": "point 1 of an evenly scattered sequence", "note": "In r²SCAN: The Kr is reflected, and keeps 1.29 eV (5.2% of its energy). Nothing else leaves within 433 fs. No bond is left broken or new.", "r²SCAN": 5.2}]}, {"quantity": "the projectile's greatest depth beneath the host's highest atom, in Å", "methods_and_checks": ["Each value is from one trajectory of a neutral atom into a slab at rest, by Born–Oppenheimer dynamics in VASP in the functional that is named. In r²SCAN this method passed our check against measured scattering and trapping of noble gases on Pt and W, which doesn't test damage or sputtering."], "members": [{"member": "a point 0.1 Å from the highest Cu atom", "note": "Its own record lists a doubt.", "r²SCAN": -1.14}, {"member": "point 1 of an evenly scattered sequence", "r²SCAN": -0.74}]}, {"quantity": "the greatest kinetic energy of any of the slab's atoms, in eV", "methods_and_checks": ["Each value is from one trajectory of a neutral atom into a slab at rest, by Born–Oppenheimer dynamics in VASP in the functional that is named. In r²SCAN this method passed our check against measured scattering and trapping of noble gases on Pt and W, which doesn't test damage or sputtering."], "members": [{"member": "a point 0.1 Å from the highest Cu atom", "note": "Its own record lists a doubt.", "r²SCAN": 17.06}, {"member": "point 1 of an evenly scattered sequence", "r²SCAN": 12.71}]}, {"quantity": "the potential energy at the step with the greatest force on the projectile, in eV", "methods_and_checks": ["Single points in VASP on structures from one r²SCAN trajectory for each member, counted from the slab at rest and the projectile far away. All the methods share those structures, and what an impact leaves is partly chance, so their agreement doesn't make a jump between members a trend. No such energy has been checked against a measurement."], "members": [{"member": "a point 0.1 Å from the highest Cu atom", "note": "Its own record lists a doubt.", "r²SCAN": 12.21, "r²SCAN+rVV10": 11.96, "PBEsol": 11.65, "RPBE": 13.23}, {"member": "point 1 of an evenly scattered sequence", "r²SCAN": 11.1, "r²SCAN+rVV10": 10.84, "PBEsol": 10.46, "RPBE": 12.23}], "agreement": {"margin": 0.2, "all methods": {"on_each_member's_sign": {"agree": 2, "disagree": 0}, "on_each_pair's_order": {"agree": 1, "disagree": 0}}, "r²SCAN+rVV10 against r²SCAN": {"on_each_member's_sign": {"agree": 2, "disagree": 0}, "on_each_pair's_order": {"agree": 1, "disagree": 0}, "mean_difference": -0.255, "mean_absolute_difference_as_percent_of_the_mean_size": 2.2, "mean_absolute_difference_in_changes_between_members_as_percent_of_their_mean_size": 0.9}, "PBEsol against r²SCAN": {"on_each_member's_sign": {"agree": 2, "disagree": 0}, "on_each_pair's_order": {"agree": 1, "disagree": 0}, "mean_difference": -0.6, "mean_absolute_difference_as_percent_of_the_mean_size": 5.1, "mean_absolute_difference_in_changes_between_members_as_percent_of_their_mean_size": 7.2}, "RPBE against r²SCAN": {"on_each_member's_sign": {"agree": 2, "disagree": 0}, "on_each_pair's_order": {"agree": 1, "disagree": 0}, "mean_difference": 1.08, "mean_absolute_difference_as_percent_of_the_mean_size": 9.2, "mean_absolute_difference_in_changes_between_members_as_percent_of_their_mean_size": 9.9}}}]}